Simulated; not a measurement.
{"formula": "SrBi3CuS6", "space_group": "Pmc2_1", "property": "band gap", "method": {"name": "HSE06, without phonons or spin–orbit coupling, but for the values that name the coupling", "program": "dft", "known_error": "In our tests on 56 compounds of Tl, Pb or Bi, HSE06 without spin–orbit coupling missed the measured gap by 0.5 eV on average, and was usually too wide."}, "notes": ["HSE06's band edges were sought on its k-mesh, at points where the ground state's bands lie at or near their edges, and where its own levels pointed to a narrower gap. So a place that symmetry doesn't fix is usually taken from those bands, and is only rough.", "The change that spin–orbit coupling makes to the gap is from HSE06 made self-consistent with it.", "In our tests on 16 gaps under 4 eV, HSE06 with the coupling was 0.2 eV narrower than measured on average, and it can be 1 eV narrower in an ionic crystal.", "Coordinates of k are in the reciprocal axes of the conventional cell.", "The remaining notes are on the crystal's structure and ground state.", "The ground state's two gaps alone don't show whether spin–orbit coupling has inverted the bands."], "values": {"band_gap_eV": 1.5, "gap_type": "direct", "valence_top_at": "near k = (0, 0.32, 0)", "conduction_bottom_at": "near k = (0, 0.32, 0)", "least_direct_gap_eV": 1.5, "band_gap_with_spin_orbit_eV": 0.96, "gap_type_with_spin_orbit": "indirect, but nearly direct", "least_direct_gap_with_spin_orbit_eV": 0.97}, "structure": {"cell": {"a": 4.016, "b": 11.135, "c": 11.792}, "sites": [["Sr", "2a", 0, 0.2476, 0], ["Bi", "2a", 0, 0.0758, 0.2981], ["Bi", "2b", 0.5, 0.2147, 0.6665], ["Bi", "2b", 0.5, 0.4356, 0.3346], ["Cu", "2a", 0, 0.4626, 0.5873], ["S", "2a", 0, 0.0534, 0.6059], ["S", "2a", 0, 0.3112, 0.4352], ["S", "2a", 0, 0.3741, 0.7634], ["S", "2b", 0.5, 0.1068, 0.8624], ["S", "2b", 0.5, 0.2014, 0.1964], ["S", "2b", 0.5, 0.4474, 0.031]], "relaxed_in": "r²SCAN", "starting_structure": "a guess, made by putting other elements into another crystal's structure, and relaxing or resizing it with learned potentials"}, "ground_state": {"method": "r²SCAN", "program": "dft", "energy_above_hull_meV_per_atom": 2, "band_gap_eV": 0.85, "band_gap_with_spin_orbit_eV": 0.35, "magnetic_order": "none"}, "run_times": {"this_property": ["HSE06 single point with band energies, 2 runs (22 atoms): 51 s (24 k-points, bands at 6 k-points) and 68 s (32 k-points, bands at 4 k-points) on 32 vCPUs (AMD EPYC).", "HSE06 single point with band energies (22 atoms, 6 k-points, bands at 8 k-points): 46 s on 16 vCPUs (AMD EPYC).", "HSE06+SOC single point with band energies (22 atoms, 24 k-points, bands at 3 k-points): 6.1 min on 32 vCPUs (AMD EPYC).", "Together these used 4.5 vCPU-hours."]}}